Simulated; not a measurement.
{"property": "cleavage with guests", "host": "TaN", "host_structure": "WC-type", "plane": "(1 0 -1 0)", "guest": "Ru on Ta sites", "coverage": "2.95 per nm², which is 1 in 4 of the plane's own cells", "series": ["The cleavage of WC-type TaN on (1 0 -1 0), with guests on Ta sites, 1 in 4 cells", "The cleavage of WC-type TaN on (1 0 -1 0), with Ru on Ta sites"], "definition": "The guests lie in an ordered sheet at the cut. The work of separation is the energy to part the crystal at a cut, per unit area, and so is the sum of the two new faces' energies. The rigid one moves the two sides apart with no atom relaxed, and the traction is its slope with the opening. The relaxed work's change for each guest is the guest's energy on the new face less that in the crystal, which is the segregation energy in Rice and Wang's theory of embrittlement. A negative one weakens the crystal. The number of guests is fixed, as in a fast fracture, and every cell is neutral. The relaxed work takes them from their lowest form in the crystal to their lowest on a face, and the rigid one parts the crystal as it has relaxed around them. The rigid values are those of one cut. The cut one layer further along, or one that leaves the guests on the other half, can be weaker. Other defects of the same atoms in the crystal, such as an interstitial guest beside a vacancy, weren't searched, and may be lower. The z axis is the plane's normal, so a slab's upper face is (1 0 -1 0).", "method": "r²SCAN in VASP 6.6.1 (a patched build), on 40 sites that are 12.7 Å thick, in a cell of 5.87 × 6.47 Å at 63°, with about 12.5 Å of vacuum once they're apart. The learned potential PET-MAD ranked the plane's cuts, of which r²SCAN's lowest was taken, and searched the clean faces for a reconstruction in this cell. It then relaxed the guest from the faces' outermost Ta sites, and from each sort of Ta site in the crystal, in 34 relaxations. r²SCAN relaxed the lowest forms, and every value and structure here is DFT's. In the crystal the plane's lattice and the cell's lean were held, and its height relaxed on the coarser mesh, so the traction at no opening isn't quite zero. Moments were tried with the guest in the crystal and on a face. In the guest's relaxations, the host's own atoms were given moments only on a face whose clean form has some. Proposed forms in which a layer peels off were left out, since in a metastable crystal they begin another phase. So were clean faces on which the search's heat or hard shakes had put an atom on another element's site, or sunk one metal below another, which takes diffusion. The slab's middle, with 8 of its atoms, was held as in the crystal. The rest was relaxed on 16 k-points, and the energy is on 48 k-points, with Methfessel–Paxton smearing of 0.2 eV and, where its faces differ, a dipole correction. A relaxation had that only if the slab has a gap and its two vacuum levels differ by over 1 eV. The closed cell has the same points in the plane, and its cut was opened by lengthening its third vector, with fewer points along that as it opens, which can move the curve's tail by up to 3% of the work. All values are from plane waves to 600 eV and the PAW datasets Ta_sv_GW, N_GW_new and Ru_sv_GW. Stresses were corrected for the basis's Pulay stress. Moments, parallel on each face, were tried on any d elements among the atoms that lose bonds, and then also on any C or N that loses about three or more. A magnetic state is given if it's over 4 meV lower, so where moments are just setting in, a traction can be too high by a few per cent of the peak. PBEsol, RPBE and r²SCAN+rVV10 repeated the key energies, and the traction at r²SCAN's peak, as single points on its structures, strained to their own lattices, but for r²SCAN+rVV10, which is on r²SCAN's. The other functionals had the starting moments of r²SCAN's magnetic states, and tried no others. Bader's charges are from critic2. Neighbours are listed out to 2.72 Å, or to 1.22 times the nearest one's distance if that is more, and gaps are those on the k-mesh. There is no spin–orbit coupling, zero-point motion or temperature.", "known_errors": "Values of this sort haven't been checked against measurements. In a few tests, a finer k-mesh, a thicker slab or single points in a second code, our DFT code, moved a guest's change in the relaxed work by about 0.01 eV, or under 1% of its cell's work. A harder search of 9 random cases moved none by over 0.01 eV. Those forms are included, but a face, or a guest on a site, may have a lower one too. The changes in the rigid work and the traction depend far more on the guest's form, and on how it lies to the cut: with N in AlN, two equally low forms give the first as 0.0 and −1.0 eV. ", "doubts": ["Some of these results are doubtful; see the notes after them."], "change_in_the_relaxed_work_eV_per_guest": {"r2SCAN": -0.72, "PBEsol": -0.65, "RPBE": -0.54, "r2SCAN+rVV10": -0.74}, "agreement_on_that_change": "The methods agree on the sign. They span 0.2 eV, or 30% of their mean size.", "change_in_the_relaxed_work_percent": {"r2SCAN": -8.1, "PBEsol": -7.4, "RPBE": -8.7, "r2SCAN+rVV10": -7.1}, "relaxed_work_of_separation_J_per_m2": {"with_guests": {"r2SCAN": 3.83, "PBEsol": 3.89, "RPBE": 2.66, "r2SCAN+rVV10": 4.59}, "clean": {"r2SCAN": 4.17, "PBEsol": 4.2, "RPBE": 2.92, "r2SCAN+rVV10": 4.94}}, "peak_traction_GPa": {"clean": {"r2SCAN": 62.9, "PBEsol": 63.0, "RPBE": 55.3, "r2SCAN+rVV10": 65.0}}, "cut": {"bonds_broken_in_the_cell": "8 Ta–N of 2.23 Å", "outermost_atoms": "4 N on the upper face and 4 Ta on the lower", "gap_between_its_atomic_planes_ang": 1.7}, "perfect_crystal_r2SCAN": {"space_group": "P-6m2 (187)", "conventional_cell_to_which_the_indices_refer": {"a_ang": 2.936, "c_ang": 2.885, "gamma": 120.0}, "atoms": [{"element": "Ta", "neighbours_ang": "6 N at 2.226", "bader_charge_e": 1.64}, {"element": "N", "neighbours_ang": "6 Ta at 2.226", "bader_charge_e": -1.64}]}, "guest_in_the_crystal_r2SCAN": {"distance_from_the_cut's_middle_ang": 0.68, "neighbours_ang": "2 N at 2.156, 2 N at 2.171, 2 N at 2.649, 1 Ta at 2.678, 1 Ta at 2.711", "bader_charge_e": 0.35, "expansion_along_the_normal_ang": 0.0, "starts_on_the_coarser_mesh": [{"start": "one of the search's", "ended": "as the one given"}], "structure": {"cell_ang": [[0.0, -5.872, 0.0], [5.769, -2.936, 0.0], [0.0, -1.468, 12.714]], "atoms_ang": ["N -1.456 0.032 1.713", "Ta 0.000 -2.961 3.351", "N -1.429 -1.491 4.223", "Ta 0.000 -4.411 5.932", "N -1.438 -2.941 6.782", "Ta 0.000 -5.863 8.474", "N -1.433 -4.400 9.333", "Ta 0.000 -7.313 11.015", "N -1.449 -5.849 11.890", "Ta 2.831 -1.509 0.871", "N 1.456 0.032 1.713", "Ta 2.887 -2.978 3.402", "N 1.429 -1.491 4.223", "Ta 2.884 -4.417 5.939", "N 1.438 -2.941 6.782", "Ta 2.886 -5.869 8.479", "N 1.433 -4.400 9.333", "Ta 2.883 -7.332 11.022", "N 1.449 -5.849 11.890", "Ta 5.769 -1.416 0.887", "N 4.237 -0.132 1.746", "Ta 5.769 -2.936 3.357", "N 4.345 -1.491 4.248", "Ta 5.769 -4.414 5.917", "N 4.331 -2.944 6.782", "Ta 5.769 -5.867 8.481", "N 4.333 -4.389 9.327", "Ta 5.769 -7.291 11.034", "N 4.316 -5.856 11.812", "Ta 8.707 -1.509 0.871", "N 7.301 -0.132 1.746", "Ta 8.652 -2.978 3.402", "N 7.194 -1.491 4.248", "Ta 8.654 -4.417 5.939", "N 7.208 -2.944 6.782", "Ta 8.653 -5.869 8.479", "N 7.206 -4.389 9.327", "Ta 8.655 -7.332 11.022", "N 7.222 -5.856 11.812", "Ru 0.000 -1.184 0.689"]}}, "guest_on_a_face_r2SCAN": {"face": "lower", "height_over_the_host's_outermost_atom_ang": -0.58, "neighbours_ang": "4 N at 2.166", "bader_charge_e": 0.27, "work_function_eV": {"upper_face": 5.44, "lower_face": 4.27}, "starts_on_the_coarser_mesh": [{"start": "one of the search's", "ended": "as the one given"}], "structure": {"cell_ang": [[0.0, -5.872, 0.0], [5.769, -2.936, 0.0], [0.0, 0.0, 23.5]], "atoms_ang": ["N -0.010 0.030 6.014", "Ta -0.005 -2.940 8.757", "N -1.439 -1.468 9.668", "Ta 0.000 -4.404 11.335", "N -1.442 -2.936 12.183", "Ta 0.000 -5.872 13.891", "N -1.442 -4.404 14.728", "Ta 0.000 -7.340 16.488", "N -1.442 -5.872 17.087", "Ta 4.270 -1.468 6.414", "N 2.894 0.030 6.014", "Ta 2.889 -2.940 8.757", "N 1.442 -1.468 9.639", "Ta 2.885 -4.404 11.335", "N 1.442 -2.936 12.183", "Ta 2.885 -5.872 13.891", "N 1.442 -4.404 14.727", "Ta 2.885 -7.340 16.488", "N 1.442 -5.872 17.087", "Ta 7.211 -1.468 6.379", "N 5.760 -0.030 6.014", "Ta 5.764 -2.933 8.757", "N 4.323 -1.468 9.668", "Ta 5.769 -4.404 11.335", "N 4.327 -2.936 12.183", "Ta 5.769 -5.872 13.891", "N 4.326 -4.404 14.728", "Ta 5.768 -7.340 16.489", "N 4.327 -5.872 17.087", "Ta 10.152 -1.468 6.414", "N 8.663 -0.030 6.014", "Ta 8.658 -2.933 8.757", "N 7.211 -1.468 9.663", "Ta 8.654 -4.404 11.335", "N 7.211 -2.936 12.183", "Ta 8.654 -5.872 13.891", "N 7.211 -4.404 14.727", "Ta 8.654 -7.340 16.489", "N 7.211 -5.872 17.087", "Ru 1.442 -1.468 6.595"]}}, "clean_slab_r2SCAN": {"work_function_eV": {"upper_face": 5.45, "lower_face": 3.86}, "largest_move_from_the_crystal's_sites_ang": 1.84}, "rigid_opening_clean_r2SCAN": {"columns": ["opening_ang", "energy_J_per_m2", "traction_GPa", "largest_moment_muB"], "rows": ["0 | 0.0 | 0.01 | –", "0.25 | 0.727 | 50.0 | –", "0.45 | 1.879 | 62.3 | –", "0.51 | 2.256 | 62.9 | –", "0.65 | 3.128 | 60.9 | –", "0.9 | 4.535 | 50.7 | –", "1.4 | 6.119 | 12.6 | 0.72", "2.2 | 6.695 | 3.99 | 0.78", "apart | 6.938 | – | 0.2"]}, "notes_on_the_results": {"doubts": ["From either of two starts, a single point for PBEsol's value kept under half the moments of the state that it repeats, so it may be another magnetic state's.", "From either of two starts, a single point for RPBE's value kept under half the moments of the state that it repeats, so it may be another magnetic state's.", "r²SCAN gave the host's atoms at the faces moments of up to 0.35 μB, though the crystal isn't a magnet. It tends to overstate metals' magnetism.", "Even in the plane's own cell, the clean faces are a reconstruction that the search found, and which may need heat to form. Relaxed as they were cut, their work without spin is 1.98 J/m², or 48%, higher.", "In r²SCAN, with or without rVV10, the rigid cut's Ta face has several magnetic orders, and the cuts with and without the guest needn't be in the same one, so those two changes in the rigid work aren't given."]}, "run_times": ["r²SCAN relaxation of the crystal, in VASP (2 atoms): 229 s on 16 vCPUs (AMD EPYC).", "a search of cuts and their faces on the learned potential PET-MAD (10 atoms): 109 s on 16 vCPUs (AMD EPYC).", "r²SCAN relaxation of a slab, in VASP, 2 runs (10 atoms): 263 to 290 s each on 16 vCPUs (AMD EPYC).", "r²SCAN trial of moments, in VASP (10 atoms): 219 s on 16 vCPUs (AMD EPYC).", "r²SCAN relaxation of a slab, from a shake, in VASP (10 atoms): 478 s on 16 vCPUs (AMD EPYC).", "a search of faces in a wider cell on the learned potential PET-MAD (40 atoms): 562 s on 16 vCPUs (AMD EPYC).", "r²SCAN relaxation of a slab, in VASP, 2 runs (40 atoms): 622 to 1,674 s each on 32 vCPUs (AMD EPYC).", "r²SCAN trial of moments, in VASP, 4 runs (40 atoms): 1,056 to 1,871 s each on 32 vCPUs (AMD EPYC, Intel Xeon).", "r²SCAN relaxation of a slab, from a shake, in VASP (40 atoms): 2,639 s on 32 vCPUs (AMD EPYC).", "a search of a guest's sites on the learned potential PET-MAD (40 atoms): 74 s on 16 vCPUs (AMD EPYC).", "r²SCAN single point of the closed cell, in VASP, 3 runs (40 atoms): 424 to 1,276 s each on 32 vCPUs (AMD EPYC).", "r²SCAN single point of a slab, in VASP, 4 runs (40 atoms): 1,896 to 9,041 s each on 32 vCPUs (AMD EPYC).", "r²SCAN single point of a partly opened cut, in VASP, 13 runs (40 atoms): 965 to 21,460 s each on 32 vCPUs (AMD EPYC, Intel Xeon).", "PBEsol relaxation of the crystal, in VASP (2 atoms): 56 s on 16 vCPUs (AMD EPYC).", "PBEsol single point of the closed cell, in VASP, 2 runs (40 atoms): 699 to 924 s each on 32 vCPUs (AMD EPYC).", "PBEsol single point of a slab, in VASP, 6 runs (40 atoms): 795 to 3,020 s each on 32 vCPUs (AMD EPYC).", "PBEsol single point of a partly opened cut, in VASP, 2 runs (40 atoms): 984 to 1,019 s each on 32 vCPUs (AMD EPYC, Intel Xeon).", "RPBE relaxation of the crystal, in VASP (2 atoms): 53 s on 16 vCPUs (AMD EPYC).", "RPBE single point of the closed cell, in VASP, 2 runs (40 atoms): 761 to 1,262 s each on 32 vCPUs (AMD EPYC).", "RPBE single point of a slab, in VASP, 6 runs (40 atoms): 1,080 to 4,256 s each on 32 vCPUs (AMD EPYC, Intel Xeon).", "RPBE single point of a partly opened cut, in VASP, 2 runs (40 atoms): 906 to 1,689 s each on 32 vCPUs (AMD EPYC, Intel Xeon).", "r²SCAN+rVV10 single point of the closed cell, in VASP, 2 runs (40 atoms): 811 to 1,363 s each on 32 vCPUs (AMD EPYC).", "r²SCAN+rVV10 single point of a slab, in VASP, 4 runs (40 atoms): 1,535 to 6,751 s each on 32 vCPUs (AMD EPYC, Intel Xeon).", "r²SCAN+rVV10 single point of a partly opened cut, in VASP, 2 runs (40 atoms): 1,014 to 1,274 s each on 32 vCPUs (AMD EPYC, Intel Xeon).", "r²SCAN relaxation of the crystal with its guest, in VASP, 2 runs (40 atoms): 3,391 to 4,027 s each on 32 vCPUs (AMD EPYC, Intel Xeon)."]}